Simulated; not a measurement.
{"material": "Fm-3m PbS(100) on Fm-3m LaAs(100)", "family": "junctions of semiconductors and insulators", "design": {"substrate": "LaAs", "film": "PbS", "fit": 1}, "method": "Our DFT code. r²SCAN+rVV10 with PAW at 480 eV and a dipole correction, on two stoichiometric slabs that meet at one interface, in vacuum. A metal's slab is about 12 Å thick, and another's about 18 to 22 Å, or less in the densest crystals. The learned potential PET-MAD, with D3, thins the strained film, relaxes each slab's far face, and searches the placings of a few stored endings. It moves a magnetic metal, and some other magnets, only as a whole, and those thin as a usual metal does. For up to three pairs of endings, DFT then relaxes up to 6 Å on each side of the interface, with the rest of the film rigid, and the same atoms of each slab alone. The values are those of the pair with the highest work of separation less the cost of its two cuts, which is the potential's less what the bare slabs gain in DFT. Band edges are the unstrained bulk crystals' in HSE06, plus spin–orbit shifts from r²SCAN in VASP where an element is as heavy as Cu (in a magnet, only with Se, Br, Te or I). They are lined up by the atoms' potentials in each slab's middle, and followed to the interface along any field there. Where a metal's carriers enter r²SCAN's own bands, they are read just behind the relaxed atoms. The crystals were relaxed once beforehand in VASP's r²SCAN+rVV10, and PET-MAD ranked their faces.", "check_against_measurements": {"summary": "The valence offsets were compared with published measurements on 103 pairs, whatever face was measured, and the conduction offsets on 40, many of them derived from measured gaps. They were 0.91 and 0.93 eV off (root mean square). Half of the valence offsets were within 0.38 eV, but 19 missed by over 1 eV, and the worst by 3.9 eV. Sorted afterwards, those with a face that is said to be made neutral by a partly filled plane, or with a warning of a field, did no better than predicting no change, and those with a gap of over 6 eV were about 1.2 eV off. The work and the dipole are unchecked. About a fifth of the library was added after this comparison: most of its magnets, ordered alloys and semimetals, every crystal of over 24 atoms, and those with Pr, Nd or a noble gas.", "properties": {"valence offset": {"bar": "missed, with a mean error in a change of 0.92 eV, against a bar of 0.35 and 1.76 for predicting no change", "least_change_taken_as_resolved": "0.95 eV"}, "conduction offset": {"bar": "missed, with a mean error in a change of 0.70 eV, against a bar of 0.35 and 1.42 for predicting no change", "least_change_taken_as_resolved": "0.95 eV"}}}, "known_limit": "Our DFT code often warns that a k-mesh, which is shifted off Γ, lacks the crystal's symmetry. For 107 bulk crystals with that warning, the HSE06 gaps were within 0.1 eV of VASP's. Its effect on the slabs is untested.", "no_result": "LaAs has no gap in HSE06 with spin–orbit coupling.", "run_times": ["structure search with the learned potential PET-MAD and D3 (32 atoms): 79 s on 16 vCPUs (AMD EPYC).", "r²SCAN+rVV10 potentials and edges of a bulk crystal in our DFT code, 2 runs (2 atoms): 5 s each on 16 vCPUs (AMD EPYC).", "HSE06 band edges of a bulk crystal in our DFT code, 2 runs (2 atoms): 5 to 8 s each on 16 vCPUs (AMD EPYC)."]}